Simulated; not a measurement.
{"formula": "HfNi4Si2", "space_group": "P4_2/mnm", "property": "plasma frequency and Fermi velocity", "method": {"name": "r²SCAN", "program": "The DFT code and BoltzTraP2 26.3.1", "known_error": "In our tests on 28 metals, its plasma frequencies missed the measured ones by 13% in the median and were mostly too high, most of all in the magnets Fe and FeSn, at 1.7 and 2.6 times the measured."}, "notes": ["BoltzTraP2 interpolated the bands from 774 irreducible k-points. The sums over the Fermi surface are at 300 K, without spin–orbit coupling. The plasma frequency is Drude's, unscreened. All electrons are taken to have one mean free path λ, which isn't calculated. Correlations that make electrons heavier are left out."], "values": {"plasma_frequency_eV": 3.01, "rms_fermi_velocity_1e5_m_per_s": 2.67, "resistivity_times_mean_free_path_1e-16_ohm_m2": 15.8, "lowest_plasma_frequency_eV": 2.91, "highest_plasma_frequency_eV": 3.2, "resistivity_times_mean_free_path_along_best_axis_1e-16_ohm_m2": 14.6, "resistivity_times_mean_free_path_along_worst_axis_1e-16_ohm_m2": 16.5}, "structure": {"cell": {"a": 6.895, "c": 3.631}, "sites": [["Hf", "2a", 0, 0, 0], ["Ni", "8i", 0.1594, 0.588, 0], ["Si", "4f", 0.2807, 0.2807, 0]], "relaxed_in": "r²SCAN", "starting_structure": "a guess, made by putting other elements into a structure that a learned potential had relaxed, and scaling its cell"}, "ground_state": {"method": "r²SCAN", "program": "dft", "energy_above_hull_meV_per_atom": 73, "magnetic_order": "none"}, "notes_on_the_results": {"notes": ["The plasma frequency is 2.91 eV in the ab plane and 3.20 along c, with a root mean square of 3.01. On their own k-mesh, these sums have 0.60 states per eV and atom at the Fermi level.", "The resistivity times λ is 16.5 × 10⁻¹⁶ Ω m² in the ab plane and 14.6 along c, with a harmonic mean of 15.8."]}, "run_times": {"this_property": ["r²SCAN single point with band energies (14 atoms, 252 k-points, bands at 54 k-points): 25 s on 4 vCPUs (Intel Xeon).", "r²SCAN single point with band energies, 6 runs (14 atoms, 252 k-points): from 9 s (bands at 125 k-points) to 40 s (bands at 320 k-points) on 16 vCPUs (Intel Xeon), summing to 2.1 min.", "BoltzTraP2, band interpolation and Boltzmann transport, 4 runs (14 atoms, 10 bands): from 3 s (54 irreducible k-points) to 7 s (774 irreducible k-points) on 4 vCPUs (Intel Xeon), summing to 17 s.", "Together these used 37 vCPU-minutes."]}}